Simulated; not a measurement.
{"title": "Ordered monolayers of R–OH (R = butyl) on bare monoclinic ZrO₂(-111)", "method": "Plane-wave PAW DFT in VASP 6.6.1, at 0 K with no vibrations. rev-vdW-DF2 relaxed the structures, and r²SCAN+rVV10, optB88-vdW and BEEF-vdW are single points on those. The three vdW-DFs use VASP's recommended PAW datasets at 500 eV, and r²SCAN+rVV10 harder ones at 600 eV. The single points have real-space projectors, a dipole correction and on a metal a finer mesh of k-points than the relaxations. Smearing is Gaussian, of 0.15 eV on a metal and otherwise 0.03, and energies are extrapolated to none. At each density, rigid molecules with extended chains were packed from random starts, the learned potential PET-MAD-S with D3 relaxed and varied the best of those, and DFT relaxed the lowest few. The free molecule is the lowest of up to four conformers, with its chain extended. A second search on the potential began from the lowest arrangements of the heads and their protons that it had found with ethyl tails.", "known_errors": "This kind of calculation missed our marks against measured monolayers, each of which was compared at its measured density, or else at the one with the lowest energy per molecule. For 33 layers the change of work function was off by 0.5 to 0.6 eV (69 to 87%, by the functional), mostly too negative, which is about as poor as guessing one value. Only 8 of those were measured from a clean face, and there rev-vdW-DF2 was off by 0.4 eV (56%). The tilts of 22 were off by 23° (109%), mostly too large. The thicknesses of 13 were off by 18%, and the densities of 18 by 19%, both mostly too small. The energies are unchecked. A second, harder search of 55 random layers found a packing over 0.1 eV lower for 3 of them, by up to 0.3 eV (16%). It moved their changes of work function, which depend strongly on the packing, by about 0.14 eV (12%) on average, and by up to 1.6 eV. Finer k-points moved 16 layers' energies by at most 0.02 eV (0.3% on average). The layer is a perfect crystal with at most three molecules in its cell, on a flat face. So small a cell can space the heads unevenly, which overstates a layer's crowding. A real layer has disordered chains, domains and pinholes, and may rebuild the face, as thiolates do on Cu, Ag and Au by binding adatoms. The search started from the stated form of the head, with acidic protons free to move, so another form may be lower. No barrier to forming the layer, or to its falling apart, was calculated. The energies leave out the entropy that a gas loses on binding, and any solvent, so they don't by themselves say which density forms. ", "face": {"name": "bare monoclinic ZrO₂(-111)", "made": "The slab was cut from the bulk crystal, with 3 trilayers, of which the lowest is held. Its back is bare and relaxed. It keeps the lattice constants of r²SCAN+rVV10, and was relaxed again in each layer's own cell."}, "molecule": {"formula": "C₄H₁₀O", "smiles": "OCCCC", "R": "butyl"}, "equation": "R–OH → RO* + H*", "notation": "* marks what is on the face, and a negative energy is downhill from the clean face and the gas. The H* is on one of the face's anions. A tilt is from the face's normal, and the thickness runs from the clean face's highest atom to each molecule's highest, both other than H, and is averaged over the cell's molecules. The change of work function is that of the vacuum level over the face, against that under the slab. It leaves out band bending.", "layers": [{"molecules_per_nm²": 4.51, "area_per_molecule_Å²": 22.2, "molecules_in_the_cell": 2, "k_points": "3×3", "energy_of_the_equation_per_molecule_eV": {"rev-vdW-DF2": -1.53, "r²SCAN+rVV10": -1.67, "optB88-vdW": -1.7, "BEEF-vdW": -1.14}, "energy_per_area_in_rev-vdW-DF2_eV_per_nm²": -6.9, "change_of_work_function_eV": {"rev-vdW-DF2": -1.47, "r²SCAN+rVV10": -1.43, "optB88-vdW": -1.47, "BEEF-vdW": -1.39}, "tilt_of_each_tail_degrees": [30, 9], "thickness_Å": 5.6, "gauche_bonds_within_the_cell's_tails": 0, "each_molecule's_bonds_to_the_face_Å": ["O–Zr 2.10", "O–Zr 2.32"], "packings_relaxed_with_the_potential": 398, "DFT's_other_packings_above_it_eV_per_molecule": [0.01, 0.05], "notes_on_the_results": {"doubts": ["Protons moved as it relaxed. In each cell the molecules have given 1 to the face, where by the equation they give 2. The values are of the relaxed structure."]}}, {"molecules_per_nm²": 2.25, "area_per_molecule_Å²": 44.3, "molecules_in_the_cell": 1, "k_points": "3×3", "energy_of_the_equation_per_molecule_eV": {"rev-vdW-DF2": -1.73, "r²SCAN+rVV10": -1.91, "optB88-vdW": -1.91, "BEEF-vdW": -1.26}, "energy_per_area_in_rev-vdW-DF2_eV_per_nm²": -3.9, "change_of_work_function_eV": {"rev-vdW-DF2": -0.81, "r²SCAN+rVV10": -0.78, "optB88-vdW": -0.8, "BEEF-vdW": -0.72}, "tilt_of_each_tail_degrees": [79], "thickness_Å": 2.9, "gauche_bonds_within_the_cell's_tails": 0, "each_molecule's_bonds_to_the_face_Å": ["O–Zr 2.05"], "packings_relaxed_with_the_potential": 169, "DFT's_other_packings_above_it_eV_per_molecule": [0.06, 0.07, 0.15]}], "between_the_densities": {"molecules_per_nm²_with_the_lowest_energy_per_molecule": {"rev-vdW-DF2": 2.25, "r²SCAN+rVV10": 2.25, "optB88-vdW": 2.25, "BEEF-vdW": 2.25}, "one_density_is_within_0.05_eV_of_the_lowest_in_every_method": true, "energy_of_each_added_molecule_eV": {"from 2.25 to 4.51 per nm²": {"rev-vdW-DF2": -1.3, "r²SCAN+rVV10": -1.4, "optB88-vdW": -1.5, "BEEF-vdW": -1.0}}, "note": "An added molecule's energy is a small difference between two layers, which magnifies their errors several times."}, "structure_of_one_layer": {"molecules_per_nm²": 4.51, "cell_Å": [[6.32, 3.705, 0.0], [-5.65, 3.705, 0.0], [0.0, 0.0, 36.0]], "atoms_Å": ["O -3.97 3.23 1.00 held", "O 5.03 4.15 1.45 held", "O -1.21 4.24 1.54 held", "Zr -2.44 2.35 1.90 held", "O 2.58 4.36 1.93 held", "Zr 3.83 2.60 2.15 held", "Zr 0.66 3.83 2.43 held", "O 1.80 2.03 2.14 held", "Zr 0.59 0.35 2.43 held", "O 0.23 5.85 2.95 held", "O -0.56 2.26 3.15 held", "O -3.38 3.10 3.50 held", "O 3.76 2.96 4.14", "O 1.04 3.90 4.52", "O 0.25 0.31 4.74", "Zr -0.10 5.77 5.06", "O -1.39 4.17 5.27", "Zr -0.27 2.30 5.33", "Zr -3.37 3.56 5.52", "O -2.23 1.73 5.59", "Zr 2.79 3.86 5.78", "O 1.81 1.86 6.11", "O 1.65 5.69 6.31", "O 4.57 2.98 6.64", "O -0.23 2.72 7.39", "O -3.04 3.62 7.73", "O 2.45 3.74 7.89", "Zr 1.51 1.76 8.27", "O 0.26 0.16 8.70", "Zr 2.07 5.72 8.61", "Zr 4.55 3.29 8.61", "O 0.08 5.15 8.79", "Zr -1.27 3.59 8.97", "O -2.19 1.57 9.15", "O -2.35 5.47 9.35", "O 0.48 2.67 9.96", "O 1.39 -1.57 10.70", "C 0.25 -1.51 11.53", "C 0.59 -1.44 13.02", "C 1.42 -2.62 13.52", "C 1.62 -2.57 15.04", "H -0.35 -2.42 11.35", "H -0.38 -0.63 11.27", "H 1.11 -0.50 13.25", "H -0.37 -1.40 13.58", "H 0.92 -3.57 13.23", "H 2.39 -2.63 13.00", "H 2.04 -1.60 15.35", "H 2.31 -3.36 15.39", "H 0.67 -2.70 15.57", "O 3.61 -0.37 11.15", "C 3.34 0.68 12.10", "C 3.79 0.28 13.50", "C 3.37 1.32 14.54", "C 3.80 0.96 15.96", "H 2.26 0.91 12.08", "H 3.86 1.60 11.76", "H 3.36 -0.70 13.75", "H 4.89 0.15 13.50", "H 3.79 2.30 14.26", "H 2.27 1.44 14.51", "H 3.36 -0.00 16.28", "H 3.49 1.73 16.69", "H 4.89 0.86 16.03", "H 0.21 2.06 10.67", "H -2.89 2.75 11.07"]}, "run_times": ["rev-vdW-DF2 relaxation of a molecule in VASP, with the learned potential PET-MAD-S choosing the steps, 2 runs (15 atoms): 256 to 331 s each on 32 vCPUs (AMD EPYC).", "single points of a molecule in VASP, in rev-vdW-DF2, optB88-vdW, BEEF-vdW (15 atoms): 272 s on 32 vCPUs (AMD EPYC).", "single points of a molecule in VASP, in r²SCAN+rVV10 (15 atoms): 201 s on 32 vCPUs (AMD EPYC).", "search over packings with the learned potential PET-MAD-S and D3, 6 runs (54 to 66 atoms): 360 to 723 s each on 32 vCPUs (AMD EPYC, Intel Xeon).", "rev-vdW-DF2 relaxation in VASP, with the learned potential PET-MAD-S choosing the steps, 7 runs (51 to 66 atoms): 295 to 519 s each on 32 vCPUs (AMD EPYC, Intel Xeon).", "rev-vdW-DF2 relaxation in VASP, with the learned potential PET-MAD-S choosing the steps, 3 runs (36 atoms): 603 to 880 s each on 16 vCPUs (AMD EPYC, Intel Xeon).", "single points in VASP, in rev-vdW-DF2, optB88-vdW, BEEF-vdW, 2 runs (51 to 66 atoms): 439 to 550 s each on 32 vCPUs (AMD EPYC).", "single points in VASP, in r²SCAN+rVV10, 3 runs (36 to 66 atoms): 521 to 628 s each on 32 vCPUs (AMD EPYC, Intel Xeon).", "single points in VASP, in rev-vdW-DF2, with spin, 2 runs (51 to 66 atoms): 339 to 405 s each on 32 vCPUs (Intel Xeon).", "single points in VASP, in rev-vdW-DF2, optB88-vdW, BEEF-vdW (36 atoms): 695 s on 16 vCPUs (Intel Xeon).", "search over packings with the learned potential PET-MAD-S and D3, 6 runs (45 to 51 atoms): 154 to 323 s each on 16 vCPUs (AMD EPYC)."]}